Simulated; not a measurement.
{"material": "Pnnm PtO₂(100) on P2₁3 RuSi(100)", "family": "junctions of semiconductors and insulators", "design": {"substrate": "RuSi", "film": "PtO2", "fit": 1}, "method": "One abrupt interface between two stoichiometric slabs in vacuum, at 0 K, with the film strained to the substrate. Indices are on the axes of each space group's standard setting. Each crystal was relaxed beforehand in r²SCAN+rVV10 in VASP. The learned potential PET-MAD ranked its faces and endings, and with D3 chose the arrangement, and but for magnetic metals and some other magnets set the film's thinning and inner displacements and each slab's far face, which DFT holds as they are. r²SCAN+rVV10 in our DFT code (PAW, 480 eV, dipole correction) relaxed up to 6 Å on each side of the interface, and the same atoms of each slab alone, for up to three pairs of endings. The values are those of the pair with the highest work of separation less the cost of its two cuts, which is the potential's less what the bare slabs gain in DFT. Band edges are those of the unstrained bulk crystals in HSE06, plus any spin–orbit shift from r²SCAN in VASP, lined up by the atoms' potentials in each slab's middle, and followed to the interface along any field there.", "check_against_measurements": {"summary": "The valence offsets were compared with published measurements on 103 pairs, whatever face was measured, and the conduction offsets on 40, many of them derived from measured gaps. They were 0.91 and 0.93 eV off (root mean square). Half of the valence offsets were within 0.38 eV, but 19 missed by over 1 eV, and the worst by 3.9 eV. Sorted afterwards, those with a face that is said to be made neutral by a partly filled plane, or with a warning of a field, did no better than predicting no change, and those with a gap of over 6 eV were about 1.2 eV off. The work and the dipole are unchecked. About a fifth of the library was added after this comparison: most of its magnets, ordered alloys and semimetals, every crystal of over 24 atoms, and those with Pr, Nd or a noble gas.", "properties": {"valence offset": {"bar": "missed, with a mean error in a change of 0.92 eV, against a bar of 0.35 and 1.76 for predicting no change", "least_change_taken_as_resolved": "0.95 eV"}, "conduction offset": {"bar": "missed, with a mean error in a change of 0.70 eV, against a bar of 0.35 and 1.42 for predicting no change", "least_change_taken_as_resolved": "0.95 eV"}}}, "warnings": ["Nothing tests how far the two crystals would react in time, or whether this interface could be grown. Other faces, endings or oxygen contents can give very different values."], "caution": "Some of these results are doubtful; see the notes after them.", "substrate": {"formula": "RuSi", "space_group": "P2_13", "lattice_lengths_A": [4.701, 4.701, 4.701], "face": "(100)", "cells_in_the_ending": 1, "outer_planes_before_relaxing": "RuSi, RuSi at 1.1 Å, RuSi at 2.4 Å", "on_the_relaxed_bare_face": "each element's outermost atom lies at a depth of 0.0 Å for Ru and 0.0 Å for Si", "hse06_gap_eV": 0.7, "r2scan_rvv10_gap_without_spin_orbit_coupling_eV": 0.3, "spin_orbit_coupling_included": true, "bare_ionisation_energy_eV": 4.96, "bare_electron_affinity_eV": 4.27}, "film": {"formula": "PtO2", "space_group": "Pnnm", "lattice_lengths_A": [4.501, 4.525, 3.154], "face": "(100)", "cells_in_the_ending": 1, "outer_planes_before_relaxing": "O, Pt at 0.6 Å, O at 1.3 Å, O at 2.3 Å", "on_the_relaxed_bare_face": "each element's outermost atom lies at a depth of 0.0 Å for O and 0.9 Å for Pt", "note": "The lattice lengths are the unstrained crystal's, and the bare levels the strained film's.", "hse06_gap_eV": 2.11, "r2scan_rvv10_gap_without_spin_orbit_coupling_eV": 0.87, "spin_orbit_coupling_included": true, "bare_ionisation_energy_eV": 8.05, "bare_electron_affinity_eV": 5.94}, "fit": "3 cells of PtO₂(100) on 2 of RuSi(100), with [010] along [010], in 44.2 Å² and 170 atoms; the film is strained by +3.9% and −0.6% in the plane and −2.4% along its normal", "values": {"valence_offset_eV": -0.86, "conduction_offset_eV": 0.55, "work_of_separation_J_per_m2": 3.07, "shortest_distance_across_A": 1.7, "interface_dipole_eV": 2.22, "alignment": "straddling (type I), with the lower conduction edge in RuSi and the higher valence edge in RuSi"}, "standard_errors": {}, "definitions": {"valence_offset_eV": "The film's valence edge less the substrate's.", "conduction_offset_eV": "The film's conduction edge less the substrate's.", "work_of_separation_J_per_m2": "The energy to part the interface into two relaxed slabs, with the film still strained.", "shortest_distance_across_A": "The shortest distance between an atom of the substrate and one of the film.", "interface_dipole_eV": "How far joining raises the film's levels against the substrate's, from where a common vacuum level puts them."}, "search": ["the learned potential PET-MAD, with D3's dispersion, relaxed 32 placings, and has a work of separation of 3.45 J/m² for this one", "RuSi ends, before relaxing and in one cell of its face, in RuSi, RuSi at 1.1 Å, RuSi at 2.4 Å", "PtO₂ ends, before relaxing and in one cell of its face, in O, Pt at 0.6 Å, O at 1.3 Å, O at 2.3 Å"], "other_endings": [], "bonding": "shortest distance across 1.70 Å (O–Si, the film's atom first); contacts within 1.17 times their covalent radii and 0.7 Å of both atoms' shortest: O–Si 4.5 per nm² at 1.70–1.75 Å, O–Ru 4.5 per nm² at 2.17–2.20 Å, Pt–Ru 6.8 per nm² at 2.63–3.15 Å", "structure": {"cell_A": [[4.701, 0.0, 0.0], [0.0, 9.402, 0.0], [0.0, 0.0, 57.6]], "symbols": "Ru Si Si Ru Ru Si Si Ru Ru Si Si Ru Ru Si Si Ru Ru Si Si Ru Ru Si Si Ru Ru Si Si Ru Ru Si Si Ru Ru Si Si Ru Ru Si Si Ru Ru Si Si Ru Ru Si Si Ru Ru Si Si Ru Ru Si Si Ru Ru Si Si Ru Ru Si Si Ru Ru Si Si Ru Ru Si Si Ru Ru Si Si Ru Ru Si Si Ru O Pt O O Pt O O Pt O O Pt O O Pt O O Pt O O Pt O O Pt O O Pt O O Pt O O Pt O O Pt O O Pt O O Pt O O Pt O O Pt O O Pt O O Pt O O Pt O O Pt O O Pt O O Pt O O Pt O O Pt O O Pt O O Pt O O Pt O O Pt O O Pt O O Pt O", "substrate_atoms": 80, "positions_from_the_learned_potential_A": [[0.49, 2.01, 6.54], [2.88, 2.8, 6.57], [0.42, 4.34, 7.27], [2.85, 0.48, 7.42], [1.84, 2.91, 8.76], [4.28, 1.94, 8.76], [1.95, 0.43, 9.64], [4.15, 4.15, 9.77], [0.55, 1.79, 10.99], [2.77, 2.77, 11.15], [0.41, 4.29, 11.97], [2.92, 0.56, 12.12], [1.79, 2.92, 13.34], [4.29, 1.94, 13.49], [1.94, 0.41, 14.32], [4.14, 4.14, 14.47], [0.56, 1.79, 15.69], [2.76, 2.76, 15.84], [0.41, 4.29, 16.67], [2.92, 0.56, 16.82], [1.79, 2.92, 18.04], [4.29, 1.94, 18.19], [1.94, 0.41, 19.02], [4.14, 4.14, 19.17], [0.56, 1.79, 20.39], [2.76, 2.76, 20.54], [0.41, 4.29, 21.37], [2.92, 0.56, 21.52], [1.79, 2.92, 22.74], [4.29, 1.94, 22.89], [1.94, 0.43, 23.72], [4.14, 4.13, 23.87], [0.59, 1.83, 25.13], [2.75, 2.81, 25.28], [0.41, 4.24, 26.11], [2.92, 0.61, 26.19], [1.86, 2.83, 27.59], [4.32, 1.97, 27.58], [1.74, 0.42, 28.19], [4.29, 4.35, 28.45], [0.49, 6.71, 6.54], [2.88, 7.5, 6.57], [0.42, 9.04, 7.27], [2.85, 5.18, 7.42], [1.84, 7.62, 8.76], [4.28, 6.64, 8.76], [1.95, 5.13, 9.64], [4.15, 8.85, 9.77], [0.55, 6.49, 10.99], [2.77, 7.47, 11.15], [0.41, 8.99, 11.97], [2.92, 5.27, 12.12], [1.79, 7.62, 13.34], [4.29, 6.64, 13.49], [1.94, 5.11, 14.32], [4.14, 8.84, 14.47], [0.56, 6.49, 15.69], [2.76, 7.46, 15.84], [0.41, 8.99, 16.67], [2.92, 5.27, 16.82], [1.79, 7.62, 18.04], [4.29, 6.64, 18.19], [1.94, 5.11, 19.02], [4.14, 8.84, 19.17], [0.56, 6.49, 20.39], [2.76, 7.46, 20.54], [0.41, 8.99, 21.37], [2.92, 5.27, 21.52], [1.79, 7.62, 22.74], [4.29, 6.64, 22.89], [1.93, 5.11, 23.7], [4.15, 8.87, 23.86], [0.53, 6.46, 25.06], [2.75, 7.45, 25.15], [0.38, 9.0, 26.06], [2.86, 5.25, 26.12], [1.81, 7.58, 27.3], [4.31, 6.67, 27.52], [1.7, 5.32, 28.15], [4.31, 8.95, 28.48], [4.66, 4.43, 51.06], [3.8, 6.0, 50.23], [2.66, 4.43, 49.66], [0.35, 6.0, 48.69], [1.47, 4.43, 48.07], [2.59, 6.0, 47.45], [0.23, 4.43, 46.48], [3.82, 6.0, 45.86], [2.69, 4.43, 45.27], [0.35, 6.0, 44.26], [1.47, 4.43, 43.66], [2.6, 6.0, 43.07], [0.25, 4.43, 42.06], [3.82, 6.0, 41.47], [2.69, 4.43, 40.87], [0.35, 6.0, 39.87], [1.47, 4.43, 39.27], [2.6, 6.0, 38.67], [0.25, 4.43, 37.66], [3.82, 6.0, 37.07], [2.69, 4.43, 36.48], [0.35, 6.0, 35.47], [1.47, 4.43, 34.88], [2.6, 5.99, 34.29], [0.26, 4.43, 33.29], [3.81, 6.01, 32.69], [2.74, 4.43, 32.05], [0.2, 6.04, 30.99], [1.27, 4.4, 30.5], [2.4, 5.85, 29.61], [4.66, 7.56, 51.06], [3.8, 9.13, 50.23], [2.66, 7.56, 49.66], [0.35, 9.13, 48.69], [1.47, 7.56, 48.07], [2.59, 9.13, 47.45], [0.23, 7.56, 46.48], [3.82, 9.13, 45.86], [2.69, 7.56, 45.27], [0.35, 9.13, 44.26], [1.47, 7.56, 43.66], [2.6, 9.13, 43.07], [0.25, 7.56, 42.06], [3.82, 9.13, 41.47], [2.69, 7.56, 40.87], [0.35, 9.13, 39.87], [1.47, 7.56, 39.27], [2.6, 9.13, 38.67], [0.25, 7.56, 37.66], [3.82, 9.13, 37.07], [2.69, 7.56, 36.48], [0.35, 9.13, 35.47], [1.47, 7.56, 34.88], [2.6, 9.13, 34.28], [0.26, 7.56, 33.28], [3.8, 9.12, 32.69], [2.74, 7.55, 32.02], [0.24, 9.11, 31.01], [1.35, 7.57, 30.34], [2.51, 9.23, 29.64], [4.66, 1.3, 51.06], [3.8, 2.86, 50.23], [2.66, 1.3, 49.66], [0.35, 2.86, 48.69], [1.47, 1.3, 48.07], [2.59, 2.86, 47.45], [0.23, 1.29, 46.48], [3.82, 2.86, 45.86], [2.69, 1.29, 45.27], [0.35, 2.86, 44.26], [1.47, 1.3, 43.66], [2.6, 2.86, 43.07], [0.25, 1.29, 42.06], [3.82, 2.86, 41.47], [2.69, 1.29, 40.87], [0.35, 2.86, 39.87], [1.47, 1.3, 39.27], [2.6, 2.86, 38.67], [0.25, 1.29, 37.66], [3.82, 2.86, 37.07], [2.69, 1.29, 36.48], [0.35, 2.86, 35.47], [1.47, 1.29, 34.88], [2.6, 2.86, 34.31], [0.24, 1.29, 33.29], [3.79, 2.86, 32.72], [2.74, 1.31, 32.07], [0.11, 2.86, 31.01], [1.3, 1.33, 30.46], [2.31, 2.91, 29.67]], "relaxed_positions_A": [[0.49, 2.01, 6.54], [2.88, 2.8, 6.57], [0.42, 4.34, 7.27], [2.85, 0.48, 7.42], [1.84, 2.91, 8.76], [4.28, 1.94, 8.76], [1.95, 0.43, 9.64], [4.15, 4.15, 9.77], [0.55, 1.79, 10.99], [2.77, 2.77, 11.15], [0.41, 4.29, 11.97], [2.92, 0.56, 12.12], [1.79, 2.92, 13.34], [4.29, 1.94, 13.49], [1.94, 0.41, 14.32], [4.14, 4.14, 14.47], [0.56, 1.79, 15.69], [2.76, 2.76, 15.84], [0.41, 4.29, 16.67], [2.92, 0.56, 16.82], [1.79, 2.92, 18.04], [4.29, 1.94, 18.19], [1.94, 0.41, 19.02], [4.14, 4.14, 19.17], [0.56, 1.79, 20.39], [2.76, 2.76, 20.54], [0.41, 4.29, 21.37], [2.92, 0.56, 21.52], [1.79, 2.92, 22.74], [4.29, 1.94, 22.89], [1.94, 0.43, 23.74], [4.13, 4.12, 23.86], [0.58, 1.84, 25.12], [2.77, 2.81, 25.29], [0.4, 4.25, 26.1], [2.93, 0.6, 26.2], [1.83, 2.83, 27.58], [4.33, 1.92, 27.6], [1.77, 0.38, 28.24], [4.29, 4.31, 28.45], [0.49, 6.71, 6.54], [2.88, 7.5, 6.57], [0.42, 9.04, 7.27], [2.85, 5.18, 7.42], [1.84, 7.62, 8.76], [4.28, 6.64, 8.76], [1.95, 5.13, 9.64], [4.15, 8.85, 9.77], [0.55, 6.49, 10.99], [2.77, 7.47, 11.15], [0.41, 8.99, 11.97], [2.92, 5.27, 12.12], [1.79, 7.62, 13.34], [4.29, 6.64, 13.49], [1.94, 5.11, 14.32], [4.14, 8.84, 14.47], [0.56, 6.49, 15.69], [2.76, 7.46, 15.84], [0.41, 8.99, 16.67], [2.92, 5.27, 16.82], [1.79, 7.62, 18.04], [4.29, 6.64, 18.19], [1.94, 5.11, 19.02], [4.14, 8.84, 19.17], [0.56, 6.49, 20.39], [2.76, 7.46, 20.54], [0.41, 8.99, 21.37], [2.92, 5.27, 21.52], [1.79, 7.62, 22.74], [4.29, 6.64, 22.89], [1.93, 5.1, 23.71], [4.15, 8.86, 23.87], [0.53, 6.47, 25.05], [2.76, 7.46, 25.15], [0.41, 9.02, 26.07], [2.88, 5.27, 26.12], [1.79, 7.57, 27.29], [4.31, 6.65, 27.54], [1.69, 5.3, 28.16], [4.33, 8.93, 28.52], [4.63, 4.4, 51.09], [3.78, 5.96, 50.26], [2.63, 4.4, 49.69], [0.33, 5.97, 48.72], [1.44, 4.4, 48.1], [2.57, 5.97, 47.48], [0.21, 4.4, 46.51], [3.79, 5.96, 45.89], [2.67, 4.4, 45.3], [0.32, 5.96, 44.29], [1.45, 4.4, 43.69], [2.57, 5.97, 43.1], [0.22, 4.4, 42.09], [3.79, 5.96, 41.5], [2.67, 4.4, 40.9], [0.32, 5.96, 39.9], [1.45, 4.4, 39.3], [2.57, 5.97, 38.7], [0.22, 4.4, 37.69], [3.79, 5.96, 37.1], [2.67, 4.4, 36.51], [0.32, 5.96, 35.5], [1.44, 4.4, 34.91], [2.57, 5.96, 34.33], [0.23, 4.39, 33.31], [3.78, 5.97, 32.74], [2.72, 4.39, 32.1], [0.18, 6.0, 31.05], [1.23, 4.35, 30.51], [2.38, 5.8, 29.63], [4.63, 7.53, 51.09], [3.78, 9.1, 50.26], [2.63, 7.53, 49.69], [0.33, 9.1, 48.72], [1.44, 7.53, 48.1], [2.57, 9.1, 47.48], [0.21, 7.53, 46.51], [3.79, 9.1, 45.89], [2.67, 7.53, 45.3], [0.32, 9.1, 44.29], [1.45, 7.53, 43.69], [2.57, 9.1, 43.1], [0.22, 7.53, 42.09], [3.79, 9.1, 41.5], [2.67, 7.53, 40.9], [0.32, 9.1, 39.9], [1.45, 7.53, 39.3], [2.57, 9.1, 38.7], [0.22, 7.53, 37.69], [3.79, 9.1, 37.1], [2.67, 7.53, 36.51], [0.32, 9.1, 35.5], [1.44, 7.53, 34.91], [2.56, 9.1, 34.33], [0.22, 7.53, 33.32], [3.77, 9.08, 32.74], [2.71, 7.51, 32.09], [0.23, 9.07, 31.09], [1.31, 7.54, 30.4], [2.49, 9.17, 29.72], [4.63, 1.26, 51.09], [3.78, 2.83, 50.26], [2.63, 1.26, 49.69], [0.33, 2.83, 48.72], [1.44, 1.26, 48.1], [2.57, 2.83, 47.48], [0.21, 1.26, 46.51], [3.79, 2.83, 45.89], [2.67, 1.26, 45.3], [0.32, 2.83, 44.29], [1.45, 1.26, 43.69], [2.57, 2.83, 43.1], [0.22, 1.26, 42.09], [3.79, 2.83, 41.5], [2.67, 1.26, 40.9], [0.32, 2.83, 39.9], [1.45, 1.26, 39.3], [2.57, 2.83, 38.7], [0.22, 1.26, 37.69], [3.79, 2.83, 37.1], [2.67, 1.26, 36.51], [0.32, 2.83, 35.5], [1.44, 1.26, 34.91], [2.57, 2.83, 34.35], [0.2, 1.25, 33.33], [3.76, 2.83, 32.76], [2.68, 1.28, 32.15], [0.1, 2.79, 31.06], [1.29, 1.28, 30.51], [2.29, 2.85, 29.7]], "largest_force_eV_per_A": 0.064}, "notes_on_the_results": {"warnings": ["Alone, the slab of RuSi has states deep in its gap, as a face that isn't fully reconstructed does. Its bare levels, the dipole and the work may therefore be far from a real surface's, and so may the line-up where the crystals hardly bond.", "Alone, the slab of PtO₂ has states deep in its gap, as a face that isn't fully reconstructed does. Its bare levels, the dipole and the work may therefore be far from a real surface's, and so may the line-up where the crystals hardly bond.", "The joined cell has next to no gap in r²SCAN, so the offsets depend on how the states there are filled."]}, "run_times": ["structure search with the learned potential PET-MAD and D3 (170 atoms): 471 s on 16 vCPUs (AMD EPYC).", "r²SCAN+rVV10 potentials and edges of a bulk crystal in our DFT code, 2 runs (6 to 8 atoms): 5 to 6 s each on 16 vCPUs (AMD EPYC).", "HSE06 band edges of a bulk crystal in our DFT code, 2 runs (6 to 8 atoms): 6 to 9 s each on 16 vCPUs (AMD EPYC).", "r²SCAN+rVV10 relaxation of a slab in our DFT code, 3 runs (80 to 170 atoms): 74 to 532 s each on 16 vCPUs (AMD EPYC).", "r²SCAN+rVV10 single point of a slab in our DFT code, 3 runs (80 to 170 atoms): 62 to 287 s each on 16 vCPUs (AMD EPYC, Intel Xeon)."]}